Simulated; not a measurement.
{"property": "segregation of a dopant, solute or vacancy to a planar fault", "host": "Pt", "host_structure": "fcc", "fault": "intrinsic stacking fault on (1 1 1)", "guest": "interstitial O", "series": ["Interstitials at the intrinsic stacking fault on (1 1 1) in fcc Pt"], "definition": "A segregation energy is that of the cell with the guest at a site, less that with it at the reference, 9.7 Å from the fault's middle. A negative one means that the fault binds the guest.", "method": "r²SCAN, with plane waves and PAW, in a fixed periodic cell of 132 sites, in which the faults lie 25 Å apart and the guest 9.7 Å from its images. The learned potential PET-MAD, which knows no charge, relaxed 11 starts, in the empty spheres near the fault and far from it. r²SCAN relaxed every atom from 5 starts, among them the potential's lowest forms, keeping each start's symmetry. The plane waves faded out smoothly about a cutoff of 570 eV, with Gaussian smearing of 0.2 eV, and energies are taken to zero width. It was relaxed on 4×4×1 k-points, and its energy is on 7×7×2. The DFT code's search for lower electronic states ran on each final structure, on the coarser mesh, and included magnetic ones. PBEsol and RPBE repeated the main sites as single points on r²SCAN's structures, at 510 and 510 eV. The structures were scaled by 0.994 for PBEsol and 1.013 for RPBE, which brings the pure host to that functional's own volume. There is no spin–orbit coupling, and no vibration or temperature. Neighbours are listed out to 3.40 Å, or to 1.22 times the nearest one's distance if that is more.", "known_errors": "These segregation energies haven't been checked against measurements. Wider or longer cells, or denser k-meshes, moved the energies of ten substitutional solutes in nonmagnetic elemental metals by 0.005 eV (5%) on average, and at most by 0.02. Larger cells weren't tried in compounds. A search with three times the starts and no symmetry changed one of 13 cases drawn at random, none of them an interstitial, by over 0.01 eV. That was Ni in TiN, by 0.06, which can leave its site in several directions. A metal's expansion is an estimate, corrected by the finer mesh's stress and a guessed stiffness, and can differ by 0.05 Å from its relaxed structure's.", "segregation_energy_on_the_lowest_site_found_in_the_fault's_own_layers_eV": {"r2SCAN": -0.328, "PBEsol": -0.2, "RPBE": -0.242}, "agreement": "The methods agree on the sign. They span 0.128, or 50% of their mean size.", "sites": [{"height_ang": -0.67, "segregation_energy_eV": {"r2SCAN": -0.328, "PBEsol": -0.2, "RPBE": -0.242}, "r2SCAN": {"neighbours_ang": "3 Pt at 2.041, 1 Pt at 2.062, 1 Pt at 2.890, 3 Pt at 3.115, 6 Pt at 3.352", "bader_charge_e": -0.82, "segregation_on_the_coarser_mesh_eV": -0.317}}, {"height_ang": 1.58, "segregation_energy_eV": {"r2SCAN": -0.239}, "r2SCAN": {"neighbours_ang": "3 Pt at 2.040, 1 Pt at 2.078, 1 Pt at 2.879, 3 Pt at 3.098, 6 Pt at 3.384", "bader_charge_e": -0.82, "segregation_on_the_coarser_mesh_eV": -0.233}}, {"height_ang": 2.86, "segregation_energy_eV": {"r2SCAN": -0.218}, "r2SCAN": {"neighbours_ang": "4 Pt at 2.001, 3 Pt at 3.206, 6 Pt at 3.262, 3 Pt at 3.304", "bader_charge_e": -0.81, "segregation_on_the_coarser_mesh_eV": -0.199}}, {"height_ang": -4.01, "segregation_energy_eV": {"r2SCAN": -0.089}, "r2SCAN": {"neighbours_ang": "3 Pt at 1.996, 1 Pt at 2.008, 3 Pt at 3.196, 6 Pt at 3.272, 3 Pt at 3.277", "bader_charge_e": -0.82, "segregation_on_the_coarser_mesh_eV": -0.062}}, {"height_ang": -9.71, "role": "the reference", "stands_at_eV": 0.0, "r2SCAN": {"neighbours_ang": "3 Pt at 1.994, 1 Pt at 2.007, 3 Pt at 3.201, 6 Pt at 3.270, 3 Pt at 3.280", "bader_charge_e": -0.82}}], "relaxation_volume_at_the_reference_from_the_cell's_pressure_r2SCAN_ang3": 12.3, "clean_fault_r2SCAN": {"energy_mJ_per_m2": 336, "expansion_along_the_normal_ang": 0.08, "volume_for_each_site_ang3": 15.36}, "perfect_crystal_r2SCAN": {"space_group": "Fm-3m (225)", "unstrained_cell_to_which_the_indices_refer": {"a_ang": 3.942, "b_ang": 3.942, "c_ang": 3.942, "alpha": 90.0, "beta": 90.0, "gamma": 90.0}, "bulk_modulus_at_fixed_shape_and_sites_GPa": 271}, "structures_r2SCAN": {"about": "The atoms are those nearest the guest, in Å from it, with z along the fault's normal.", "cell_ang": [[8.361, -4.827, 0.0], [0.0, 9.655, 0.0], [0.0, 0.0, 25.116]], "at_a_height_of_-0.67_ang": ["O 0.000 0.000 0.000", "Pt -1.720 -0.993 -0.467", "Pt 0.000 1.987 -0.467", "Pt 1.720 -0.993 -0.467", "Pt 0.000 0.000 2.062", "Pt 0.000 0.000 -2.890", "Pt 2.664 1.538 -0.497", "Pt 0.000 -3.076 -0.497", "Pt -2.664 1.538 -0.497", "Pt 1.409 2.397 1.871", "Pt 2.781 0.022 1.871", "Pt -1.372 -2.419 1.871", "Pt 1.372 -2.419 1.871", "Pt -2.781 0.022 1.871", "Pt -1.409 2.397 1.871", "Pt 1.387 2.403 -2.820", "Pt 2.775 0.000 -2.820", "Pt -1.388 -2.403 -2.820", "Pt 1.388 -2.403 -2.820", "Pt -2.775 0.000 -2.820", "Pt -1.387 2.403 -2.820", "Pt -1.368 4.225 -0.521", "Pt 2.975 -3.297 -0.521", "Pt -1.414 -0.816 4.220", "Pt 0.000 1.632 4.220", "Pt 1.414 -0.816 4.220", "Pt -4.150 -2.396 1.839", "Pt 0.000 4.792 1.839", "Pt 4.150 -2.396 1.839"], "at_the_reference": ["O 0.000 0.000 0.000", "Pt 1.630 0.941 -0.660", "Pt 0.000 -1.882 -0.660", "Pt -1.630 0.941 -0.660", "Pt 0.000 0.000 2.007", "Pt -2.726 -1.574 -0.586", "Pt 2.726 -1.574 -0.586", "Pt 0.000 3.147 -0.586", "Pt 1.402 2.402 1.720", "Pt 2.781 0.013 1.720", "Pt -1.380 -2.415 1.720", "Pt 1.380 -2.415 1.720", "Pt -2.781 0.013 1.720", "Pt -1.402 2.402 1.720", "Pt -1.379 -0.796 -2.867", "Pt 0.000 1.592 -2.867", "Pt 1.379 -0.796 -2.867", "Pt 1.393 -4.132 -0.587", "Pt -2.882 3.272 -0.587", "Pt -1.421 -0.821 4.098", "Pt 0.000 1.641 4.098", "Pt 1.421 -0.821 4.098", "Pt 2.869 1.656 -2.919", "Pt 0.000 -3.313 -2.919", "Pt -2.869 1.656 -2.919", "Pt -4.160 -2.402 1.709", "Pt 0.000 4.804 1.709", "Pt 4.160 -2.402 1.709", "Pt 4.144 -0.766 -2.874", "Pt -2.735 -3.206 -2.874"]}, "run_times": ["r²SCAN relaxation of the perfect crystal, in the DFT code (1 atoms): 16 s on 8 vCPUs (AMD EPYC).", "r²SCAN relaxation of a fault, with single points of it and of the perfect crystal, in the DFT code (11 atoms): 445 s on 16 vCPUs (AMD EPYC).", "a search of a guest's sites and forms on the learned potential PET-MAD (132 atoms): 85 s on 16 vCPUs (AMD EPYC).", "r²SCAN runs of the wide cell without a guest, in the DFT code, 2 runs (132 atoms): 99 to 540 s each on 16 vCPUs (AMD EPYC, Intel Xeon 6975P-C).", "r²SCAN relaxation and single point of a guest at one site, in the DFT code, 5 runs (133 atoms): 1,787 to 3,096 s each on 16 vCPUs (AMD EPYC, AMD EPYC 9755, Intel Xeon).", "PBEsol search for the perfect crystal's volume, in the DFT code (1 atoms): 5 s on 8 vCPUs (AMD EPYC).", "PBEsol single points on r²SCAN's structures, in the DFT code, 2 runs (133 atoms): 577 to 644 s each on 16 vCPUs (AMD EPYC).", "RPBE search for the perfect crystal's volume, in the DFT code (1 atoms): 5 s on 8 vCPUs (AMD EPYC).", "RPBE single points on r²SCAN's structures, in the DFT code, 2 runs (133 atoms): 582 to 701 s each on 16 vCPUs (AMD EPYC, Intel Xeon)."]}